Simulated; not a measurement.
{"property": "segregation of a dopant, solute or vacancy to a planar fault", "host": "GaAs", "host_structure": "zinc-blende", "fault": "intrinsic stacking fault on (1 1 1)", "guest": "Si on a site of As, at a charge of −1", "series": ["Guests on sites of As at the intrinsic stacking fault on (1 1 1) in zinc-blende GaAs"], "definition": "A segregation energy is that of the cell with the guest at a site, less that with it at the reference, 12.7 Å from the fault's middle. A negative one means that the fault binds the guest. The cell has a uniform background of opposite charge, and no free carriers. The record is for this charge alone, which needn't be the stable one. The fault is polar: in r²SCAN an electron's potential energy steps by +0.002 eV across it, as the height rises towards the cation face. So a negative guest lies 0.002 eV higher anywhere above the fault, until free carriers screen the step. Its energies are shifted to count from the crystal on the other side, with the repeated cell's own field taken out. Every method takes r²SCAN's step, so they agree more than they otherwise would. ", "method": "r²SCAN in VASP 6.6.1, with plane waves and PAW, in a fixed periodic cell of 192 sites, in which the faults lie 26 Å apart and the guest 13.9 Å from its images. The learned potential PET-MAD, which knows no charge, relaxed 20 starts, with the guest or its neighbours pushed off each site. r²SCAN relaxed every atom, from each ideal site, shaken and without symmetry. It took the PAW files As, Ga and Si, and our own optimiser moved the atoms. Any Bader charges are critic2's, on VASP's grid, and any moments are within the PAW spheres. The plane waves had a cutoff of 350 eV, with Gaussian smearing of 0.01 eV, and energies are taken to zero width. The k-mesh was 2×2×1, shifted off Γ. Each final structure was run with and without spin, unless it had closed shells and a gap of over 0.4 eV, and the lower state kept. HSE06 and PBEsol repeated the main sites as single points on r²SCAN's structures, at 350 and 350 eV. The structures were scaled by 1.002 for PBEsol, which brings the pure host to that functional's own volume. HSE06 began from r²SCAN's spin, at the one k-point (¼, ¼, ¼) and with a coarser grid for the orbitals, and its energies add r²SCAN's change from those to its own mesh and grid. There is no spin–orbit coupling, and no vibration or temperature. Neighbours are listed out to 3.00 Å, or to 1.22 times the nearest one's distance if that is more. The clean fault's and the perfect crystal's values are from smaller cells, with their own meshes and cutoffs. VASP's warning BRMIX is harmless where it comes from starting a charged cell with neutral atoms' densities.", "known_errors": "No segregation energy has been checked against a measurement. Wider or longer cells moved ten guests' energies by 0.003 eV (3%) on average, and at most by 0.019. A search with about three times the starts, and harder shakes, changed one of 32 cases drawn at random by over 0.01 eV: an interstitial H, by 0.08. None of those guests had a lone pair. Any checks and tests that are quoted were made in another program, our DFT code, on like cells. On 33 cases in semiconductors, the two programs' segregation energies differed on average by 0.005 eV (2%) in r²SCAN and 0.004 (2%) in HSE06, and at most by 0.04 of 1.5 eV.", "segregation_energy_on_the_site_nearest_the_fault's_middle_eV": {"r2SCAN": 0.024, "HSE06": 0.02, "PBEsol": 0.025}, "agreement": "The methods agree on the sign. They span 0.005, or 22% of their mean size.", "lowest_site_near_the_fault": {"height_ang": -3.7, "segregation_energy_eV": {"r2SCAN": 0.007, "HSE06": 0.004, "PBEsol": 0.008}}, "sites": [{"height_ang": -0.41, "segregation_energy_eV": {"r2SCAN": 0.024, "HSE06": 0.02, "PBEsol": 0.025}, "r2SCAN": {"without_the_guest": {"stacking": "hexagonal", "neighbours_ang": "3 Ga at 2.459, 1 Ga at 2.467"}, "neighbours_ang": "3 Ga at 2.379, 1 Ga at 2.388", "move_off_the_site_ang": 0.0, "bader_charge_e": -0.1, "gap_on_a_mesh_that_misses_the_band_edges_eV": 1.56}}, {"height_ang": 2.88, "segregation_energy_eV": {"r2SCAN": 0.017, "HSE06": 0.016, "PBEsol": 0.017}, "r2SCAN": {"without_the_guest": {"stacking": "hexagonal", "neighbours_ang": "3 Ga at 2.457, 1 Ga at 2.467"}, "neighbours_ang": "3 Ga at 2.377, 1 Ga at 2.388", "move_off_the_site_ang": 0.0, "bader_charge_e": -0.1, "gap_on_a_mesh_that_misses_the_band_edges_eV": 1.58}}, {"height_ang": -3.7, "segregation_energy_eV": {"r2SCAN": 0.007, "HSE06": 0.004, "PBEsol": 0.008}, "r2SCAN": {"without_the_guest": {"stacking": "cubic", "neighbours_ang": "4 Ga at 2.457"}, "neighbours_ang": "4 Ga at 2.377", "move_off_the_site_ang": 0.0, "bader_charge_e": -0.1, "gap_on_a_mesh_that_misses_the_band_edges_eV": 1.58}}, {"height_ang": -10.25, "segregation_energy_eV": {"r2SCAN": -0.001}, "r2SCAN": {"without_the_guest": {"stacking": "cubic", "neighbours_ang": "4 Ga at 2.456"}, "neighbours_ang": "4 Ga at 2.376", "move_off_the_site_ang": 0.0, "bader_charge_e": -0.1, "gap_on_a_mesh_that_misses_the_band_edges_eV": 1.64}}, {"height_ang": 12.7, "role": "the reference", "stands_at_eV": 0.002, "r2SCAN": {"without_the_guest": {"stacking": "cubic", "neighbours_ang": "4 Ga at 2.456"}, "neighbours_ang": "4 Ga at 2.375", "move_off_the_site_ang": 0.0, "bader_charge_e": -0.1, "gap_on_a_mesh_that_misses_the_band_edges_eV": 1.65}}], "clean_fault_r2SCAN": {"energy_mJ_per_m2": 51.6, "expansion_along_the_normal_ang": 0.034, "volume_for_each_site_ang3": 22.84}, "perfect_crystal_r2SCAN": {"space_group": "F-43m (216)", "unstrained_cell_to_which_the_indices_refer": {"a_ang": 5.672, "b_ang": 5.672, "c_ang": 5.672, "alpha": 90.0, "beta": 90.0, "gamma": 90.0}, "bulk_modulus_at_fixed_shape_and_sites_GPa": 74, "unstrained_gap_on_its_own_denser_mesh_eV": 0.98}, "structures_r2SCAN": {"about": "The atoms are those nearest the guest, in Å from it, with z along the fault's normal.", "cell_ang": [[12.032, -6.947, 0.0], [0.0, 13.893, 0.0], [0.0, 0.0, 26.231]], "at_a_height_of_-0.41_ang": ["Si 0.000 0.000 0.000", "Ga 1.940 1.121 0.798", "Ga -0.001 -2.241 0.798", "Ga -1.941 1.120 0.798", "Ga 0.000 0.001 -2.388", "As 1.992 -3.478 0.008", "As 2.016 3.465 0.008", "As 4.009 0.014 0.008", "As -1.993 -3.478 0.007", "As -4.009 0.014 0.007", "As -2.017 3.465 0.008", "As 0.000 -2.320 3.284", "As -2.009 1.161 3.284", "As 2.010 1.161 3.285", "As 0.000 -2.301 -3.299", "As 1.994 1.151 -3.299", "As -1.994 1.151 -3.299", "Ga 0.001 0.001 4.098"], "at_the_reference": ["Si 0.000 0.000 0.000", "Ga -1.941 -1.120 0.788", "Ga 1.942 -1.120 0.787", "Ga 0.000 0.000 -2.376", "Ga 0.001 2.242 0.787", "As -2.014 -1.162 3.262", "As 0.000 2.326 3.262", "As 2.014 -1.162 3.262", "As 1.995 1.151 -3.279", "As 0.000 -2.303 -3.279", "As -1.994 1.151 -3.279", "As 4.008 -0.012 0.009", "As -2.014 -3.465 0.009", "As 2.014 -3.465 0.009", "As -4.008 -0.012 0.009", "As -1.994 3.476 0.008", "As 1.994 3.478 0.009"]}, "run_times": ["r²SCAN relaxation of the perfect crystal, in VASP (2 atoms): 119 s on 16 vCPUs (AMD EPYC).", "r²SCAN relaxation of a fault, with single points of it and of the perfect crystal, in VASP, 2 runs (16 to 28 atoms): 490 to 1,175 s each on 32 vCPUs (AMD EPYC).", "a search of a guest's sites and forms on the learned potential PET-MAD (192 atoms): 90 s on 16 vCPUs (AMD EPYC).", "r²SCAN runs of the wide cell without a guest, in VASP, 2 runs (192 atoms): 397 to 1,644 s each on 32 vCPUs (AMD EPYC, Intel Xeon).", "r²SCAN relaxation and single point of a guest at one site, in VASP, 5 runs (192 atoms): 1,148 to 2,436 s each on 32 vCPUs (AMD EPYC, Intel Xeon).", "HSE06 single points on r²SCAN's structures, in VASP, 4 runs (192 atoms): 2,337 to 3,058 s each on 32 vCPUs (AMD EPYC, Intel Xeon).", "PBEsol search for the perfect crystal's volume, in VASP (2 atoms): 22 s on 16 vCPUs (Intel Xeon).", "PBEsol single points on r²SCAN's structures, in VASP, 4 runs (192 atoms): 280 to 444 s each on 32 vCPUs (AMD EPYC)."]}